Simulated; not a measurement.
{"formula": "Sr3In8Ge3", "space_group": "Immm", "property": "plasma frequency and Fermi velocity", "method": {"name": "r²SCAN", "program": "The DFT code and BoltzTraP2 26.3.1", "known_error": "In our tests on 28 metals, its plasma frequencies missed the measured ones by 13% in the median and were mostly too high, most of all in the magnets Fe and FeSn, at 1.7 and 2.6 times the measured."}, "notes": ["BoltzTraP2 interpolated the bands from 4780 irreducible k-points. The sums over the Fermi surface are at 300 K, without spin–orbit coupling. The plasma frequency is Drude's, unscreened. All electrons are taken to have one mean free path λ, which isn't calculated. Correlations that make electrons heavier are left out."], "structure": {"cell": {"a": 5, "b": 11.169, "c": 13.468}, "sites": [["Sr", "2a", 0, 0, 0], ["Sr", "4i", 0, 0, 0.3257], ["In", "8l", 0, 0.2755, 0.1365], ["In", "8l", 0, 0.3715, 0.3419], ["Ge", "2d", 0.5, 0, 0.5], ["Ge", "4h", 0, 0.2047, 0.5]], "relaxed_in": "r²SCAN", "starting_structure": "a guess, made by putting other elements into a known structure and scaling its cell"}, "values": {"plasma_frequency_eV": 3.55, "rms_fermi_velocity_1e5_m_per_s": 5.76, "resistivity_times_mean_free_path_1e-16_ohm_m2": 24.2, "lowest_plasma_frequency_eV": 3.03, "highest_plasma_frequency_eV": 4.4, "resistivity_times_mean_free_path_along_best_axis_1e-16_ohm_m2": 17.3, "resistivity_times_mean_free_path_along_worst_axis_1e-16_ohm_m2": 30.8}, "ground_state": {"method": "r²SCAN", "program": "dft", "energy_above_hull_meV_per_atom": 111, "magnetic_order": "none"}, "notes_on_the_results": {"notes": ["The plasma frequency is 4.40 eV along a, 3.05 along c and 3.03 along b, with a root mean square of 3.55. On their own k-mesh, these sums have 0.39 states per eV and atom at the Fermi level.", "The resistivity times λ is 17.3 × 10⁻¹⁶ Ω m² along a, 29.6 along b and 30.8 along c, with a harmonic mean of 24.2."]}, "run_times": {"this_property": ["r²SCAN single point with band energies, 13 runs (14 atoms, 135 k-points): from 9 s (bands at 54 k-points) to 2.1 min (bands at 1,594 k-points) on 16 vCPUs, summing to 13 min.", "BoltzTraP2, band interpolation and Boltzmann transport, 5 runs (14 atoms): from 3 s (6 bands, 54 irreducible k-points) to 15 s (6 bands, 1,642 irreducible k-points) on 4 vCPUs (AMD EPYC), summing to 31 s.", "BoltzTraP2, band interpolation and Boltzmann transport (14 atoms, 7 bands, 4,780 irreducible k-points): 66 s on 32 vCPUs (AMD EPYC).", "Together these used 4.1 vCPU-hours."]}}